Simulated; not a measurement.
{"series": "Adsorption of MgCp2 on layered materials", "what_changes": "the material", "about": "These values are gathered from the members' own records, and the series may have further members that aren't given here. A pair of members is compared in the methods that have both. The methods disagree on it if two put it in opposite orders, each by more than any stated margin, and it's otherwise too close to tell if one is within that margin. Signs are counted likewise. A percentage is null where the mean size is within the margin. Agreement between methods doesn't show that they're right.", "quantities": [{"quantity": "adsorption energy, in eV", "methods_and_checks": ["Plane-wave PAW DFT, with one adsorbate in a periodic slab's cell. A learned potential proposed the poses, r²SCAN+rVV10 relaxed the best, and the other functionals took its lowest structure, which they relaxed again on metals and left as it was elsewhere, so another form may be lower in them. Each value is for the lowest structure found in which the adsorbate stays whole, counted from the clean slab and the free adsorbate, and is negative for binding. A member that reacted in every start, or in effect in its lowest structure, is missing. Reactions weren't searched for and no barrier was calculated, so a member with no remark on a lower product may be only metastable too. Members can also differ in their cell, as each one's coverage shows, and unlike surfaces in their slab's thickness and in how fully they're ended."], "members": [{"member": "a free sheet of graphene", "note": "0.8 per nm²; no bond to the surface; its class is unchecked against measurements", "r²SCAN+rVV10": -0.46, "rev-vdW-DF2": -0.44, "RPBE-D3": -0.47}, {"member": "a free monolayer of h-BN", "note": "0.7 per nm²; no bond to the surface; its class is unchecked against measurements", "r²SCAN+rVV10": -0.44, "rev-vdW-DF2": -0.41, "RPBE-D3": -0.35, "HSE06-D3": -0.44, "ωB97M-V": -0.53}, {"member": "a free monolayer of MoS₂", "note": "0.7 per nm²; no bond to the surface; its class is unchecked against measurements", "r²SCAN+rVV10": -0.52, "rev-vdW-DF2": -0.5, "RPBE-D3": -0.49, "HSE06-D3": -0.67, "ωB97M-V": -0.62}, {"member": "a free monolayer of WS₂", "note": "0.7 per nm²; no bond to the surface; its class is unchecked against measurements", "r²SCAN+rVV10": -0.51, "rev-vdW-DF2": -0.49, "RPBE-D3": -0.5, "HSE06-D3": -0.69, "ωB97M-V": -0.62}, {"member": "a free monolayer of WSe₂", "note": "0.7 per nm²; no bond to the surface; its class is unchecked against measurements", "r²SCAN+rVV10": -0.51, "rev-vdW-DF2": -0.46, "RPBE-D3": -0.51, "HSE06-D3": -0.7, "ωB97M-V": -0.62}], "agreement": {"margin": 0.05, "all methods": {"on_each_member's_sign": {"agree": 5, "disagree": 0}, "on_each_pair's_order": {"agree": 2, "disagree": 0, "too_close_to_tell": 8}}, "rev-vdW-DF2 against r²SCAN+rVV10": {"on_each_member's_sign": {"agree": 5, "disagree": 0}, "on_each_pair's_order": {"agree": 3, "disagree": 0, "too_close_to_tell": 7}, "mean_difference": 0.028, "mean_absolute_difference_as_percent_of_the_mean_size": 5.7, "mean_absolute_difference_in_changes_between_members_as_percent_of_their_mean_size": null}, "RPBE-D3 against r²SCAN+rVV10": {"on_each_member's_sign": {"agree": 5, "disagree": 0}, "on_each_pair's_order": {"agree": 3, "disagree": 0, "too_close_to_tell": 7}, "mean_difference": 0.024, "mean_absolute_difference_as_percent_of_the_mean_size": 5.7, "mean_absolute_difference_in_changes_between_members_as_percent_of_their_mean_size": null}, "HSE06-D3 against r²SCAN+rVV10": {"on_each_member's_sign": {"agree": 4, "disagree": 0}, "on_each_pair's_order": {"agree": 3, "disagree": 0, "too_close_to_tell": 3}, "mean_difference": -0.13, "mean_absolute_difference_as_percent_of_the_mean_size": 26.3, "mean_absolute_difference_in_changes_between_members_as_percent_of_their_mean_size": null}, "ωB97M-V against r²SCAN+rVV10": {"on_each_member's_sign": {"agree": 4, "disagree": 0}, "on_each_pair's_order": {"agree": 3, "disagree": 0, "too_close_to_tell": 3}, "mean_difference": -0.102, "mean_absolute_difference_as_percent_of_the_mean_size": 20.7, "mean_absolute_difference_in_changes_between_members_as_percent_of_their_mean_size": null}}}]}